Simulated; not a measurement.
{"material": "Pm-3m LuPd(111) on Fm-3m K₂SiF₆(111)", "family": "metals on semiconductors and insulators", "design": {"substrate": "K2SiF6", "film": "LuPd", "fit": 1}, "method": "One abrupt interface between two stoichiometric slabs in vacuum, at 0 K, with the film strained to the substrate. Indices are on the axes of each space group's standard setting. Each crystal was relaxed beforehand in r²SCAN+rVV10 in VASP. The learned potential PET-MAD ranked its faces and endings, and with D3 chose the arrangement, and but for magnetic metals and some other magnets set the film's thinning and inner displacements and each slab's far face, which DFT holds as they are. r²SCAN+rVV10 in our DFT code (PAW, 480 eV, dipole correction) relaxed up to 6 Å on each side of the interface, and the same atoms of each slab alone, for up to three pairs of endings. The values are those of the pair with the highest work of separation less the cost of its two cuts, which is the potential's less what the bare slabs gain in DFT. Band edges are those of the unstrained bulk crystals in HSE06, plus any spin–orbit shift from r²SCAN in VASP, lined up by the atoms' potentials in each slab's middle, and followed to the interface along any field there.", "check_against_measurements": {"summary": "The barriers were compared with published measurements on 249 pairs, whatever face was measured and with a pair's two barriers related by its measured gap, and were 0.45 eV off for electrons and 0.53 for holes (root mean square), with the largest misses on wide gaps. Their differences between two substrates under one metal beat predicting none, though for electrons only narrowly without the gaps of over 5 eV, but those between two metals on one substrate didn't: they were 0.44 eV off against 0.38, though 70% of those measured at 0.2 eV or more had the right sign. The works were compared with those of 62 pairs, mostly from liquid drops on ceramics or glass and then raised by 28% (the median by which the solid metals' calculated surface energies exceed their liquids' measured surface tensions), and were 0.76 J/m² too high on average, most of all on nitrides, SiC and diamond, and their differences were worse than predicting none (1.04 against 0.54 J/m²). The dipole is unchecked. Where two metals' barriers were calculated to differ by 0.65 eV or more, the measured difference was typically a third of that, so a ranking of metals is the calculation's, and may not hold in real contacts. The 25 electron barriers that were calculated at 0.6 eV or less, with 1.5 eV or more for holes, were 0.5 eV too low on average. About a fifth of the library was added after this comparison: most of its magnets, ordered alloys and semimetals, every crystal of over 24 atoms, and those with Pr, Nd or a noble gas. Eleven electron barriers with those metals, seven of them Cr's, were then 0.77 eV off, or 0.43 without Cr on BN, which was 2.2 eV too low. Three more were stopped unfinished.", "properties": {"electron barrier": {"bar": "missed, with an error in a change of substrate of 0.63 eV, against a bar of 0.40 and 1.31 for predicting no change", "least_change_taken_as_resolved": "0.65 eV"}, "hole barrier": {"bar": "missed, with an error in a change of substrate of 0.80 eV, against a bar of 0.40 and 1.71 for predicting no change", "least_change_taken_as_resolved": "0.8 eV"}}, "failed": {"a barrier's change between two metals on one substrate": "an error of 0.44 eV, against a bar of 0.40 and 0.38 for predicting no change", "work of separation": "an error in a change of 1.04 J/m², against a bar of 0.45 and 0.54 for predicting no change"}}, "known_limit": "Against measurements of liquid metals on crystals with a gap, this method's works of separation did worse than predicting no change. They are those of ideal, clean faces, and can be many times the measured ones, above all on diamond, SiC and nitrides. Where our DFT code holds a lanthanide's 4f shell in the core, it uses pslibrary's PAW files with an added f projector. That projector was set by agreement with VASP, so a repeat in VASP isn't wholly independent. Our DFT code often warns that a k-mesh, which is shifted off Γ, lacks the crystal's symmetry. For 107 bulk crystals with that warning, the HSE06 gaps were within 0.1 eV of VASP's. Its effect on the slabs is untested.", "warnings": ["The 4f electrons of Lu are held in the core, as for a trivalent atom, by pslibrary's PAW files with an added f projector that was set by agreement with VASP.", "Nothing tests how far the two crystals would react in time, or whether this interface could be grown. Other faces, endings or oxygen contents can give very different values."], "substrate": {"formula": "K2SiF6", "space_group": "Fm-3m", "lattice_lengths_A": [7.905, 7.905, 7.905], "face": "(111)", "cells_in_the_ending": 1, "outer_planes_before_relaxing": "KF₃, Si at 1.1 Å, KF₃ at 2.2 Å", "on_the_relaxed_bare_face": "each element's outermost atom lies at a depth of 0.0 Å for K, 0.1 Å for F and 1.1 Å for Si", "hse06_gap_eV": 10.2, "r2scan_rvv10_gap_without_spin_orbit_coupling_eV": 8.76, "spin_orbit_coupling_included": false, "bare_ionisation_energy_eV": 9.52, "bare_electron_affinity_eV": -0.68}, "film": {"formula": "LuPd", "space_group": "Pm-3m", "lattice_lengths_A": [3.395, 3.395, 3.395], "face": "(111)", "cells_in_the_ending": 1, "outer_planes_before_relaxing": "Pd, Lu at 1.0 Å, Pd at 2.0 Å, Lu at 2.9 Å", "on_the_relaxed_bare_face": "each element's outermost atom lies at a depth of 0.0 Å for Pd and 0.5 Å for Lu", "note": "The lattice lengths are the unstrained crystal's, and the bare levels the strained film's.", "bare_work_function_eV": 3.93}, "fit": "4 cells of LuPd(111) on 3 of K₂SiF₆(111), with [1-10] along [1-21], in 81.2 Å² and 156 atoms; the film is strained by +0.8% and +0.8% in the plane and −0.6% along its normal", "values": {"electron_barrier_eV": 3.08, "hole_barrier_eV": 7.13, "work_of_separation_J_per_m2": 0.3, "shortest_distance_across_A": 2.77, "interface_dipole_eV": 1.53}, "standard_errors": {"work_of_separation_J_per_m2": 0.01, "electron_barrier_eV": 1.02, "hole_barrier_eV": 1.02, "interface_dipole_eV": 0.45, "shortest_distance_across_A": 0.19}, "definitions": {"electron_barrier_eV": "The substrate's conduction edge less the Fermi level.", "hole_barrier_eV": "The Fermi level less the substrate's valence edge.", "work_of_separation_J_per_m2": "The energy to part the interface into two relaxed slabs, with the film still strained.", "shortest_distance_across_A": "The shortest distance between an atom of the substrate and one of the film.", "interface_dipole_eV": "How far joining raises the film's levels against the substrate's, from where a common vacuum level puts them.", "standard_errors": "Rough allowances for tied endings, a field in a slab, charge in r²SCAN's bands or a semimetal's gap on the k-mesh. They aren't statistical, and leave out the method's own error."}, "search": ["the learned potential PET-MAD, with D3's dispersion, relaxed 32 placings of 2 pairs of endings, and has a work of separation of 0.58 J/m² for this one", "K₂SiF₆ ends, before relaxing and in one cell of its face, in KF₃, Si at 1.1 Å, KF₃ at 2.2 Å", "LuPd ends, before relaxing and in one cell of its face, in Pd, Lu at 1.0 Å, Pd at 2.0 Å, Lu at 2.9 Å"], "other_endings": ["in the same DFT with LuPd ending in Lu, Pd at 1.0 Å, Lu at 2.0 Å, Pd at 2.9 Å, which ranks 0.01 J/m² behind: electron barrier 1.04 eV, hole barrier 9.16 eV, dipole +2.44 eV and work of separation 0.29 J/m², with a bare work function of 2.80 eV for LuPd and Lu–F nearest across (its joined cell's furthest atom, of F, moved 0.88 Å)", "another pair of endings ties with the first, in this ranking or in the potential's alone, so its values could have come first"], "bonding": "shortest distance across 2.77 Å (Pd–F, the film's atom first); contacts within 1.17 times their covalent radii and 0.7 Å of both atoms' shortest: Pd–K 2.5 per nm² at 2.92–3.98 Å, Lu–K 1.2 per nm² at 3.56 Å", "structure": {"cell_A": [[0.0, 9.681, 0.0], [-8.384, -4.841, 0.0], [0.0, 0.0, 43.2]], "symbols": "K F F F Si F F F K K F F F Si F F F K K F F F Si F F F K K F F F Si F F F K K F F F Si F F F K K F F F Si F F F K K F F F Si F F F K K F F F Si F F F K K F F F Si F F F K K F F F Si F F F K K F F F Si F F F K K F F F Si F F F K Lu Pd Lu Pd Lu Pd Lu Pd Lu Pd Lu Pd Lu Pd Lu Pd Lu Pd Lu Pd Lu Pd Lu Pd Lu Pd Lu Pd Lu Pd Lu Pd Lu Pd Lu Pd Lu Pd Lu Pd Lu Pd Lu Pd Lu Pd Lu Pd", "substrate_atoms": 108, "positions_from_the_learned_potential_A": [[-5.59, 3.22, 7.2], [-1.21, 0.69, 7.31], [-2.8, 3.44, 7.31], [-4.39, 0.69, 7.31], [-2.8, 4.84, 8.26], [-7.19, 4.15, 9.26], [-5.59, 1.38, 9.25], [-4.0, 4.15, 9.26], [-2.8, 1.61, 9.47], [-2.79, 4.84, 11.76], [-4.0, 2.31, 11.92], [-2.79, 0.23, 11.92], [-1.59, 2.31, 11.92], [-2.79, 1.61, 12.9], [-1.59, 0.92, 13.88], [-2.79, 3.0, 13.88], [-4.0, 0.92, 13.88], [-5.59, 3.23, 14.04], [-2.79, 1.61, 16.33], [-6.79, 3.92, 16.49], [-5.59, 1.84, 16.49], [-4.39, 3.92, 16.49], [-5.59, 3.23, 17.47], [-4.39, 2.53, 18.45], [-5.59, 4.61, 18.45], [-6.79, 2.53, 18.45], [-2.79, 4.84, 18.61], [-5.55, 3.19, 20.82], [-1.04, 0.58, 21.04], [-2.74, 3.66, 21.04], [-4.56, 0.64, 21.04], [-5.6, 0.03, 22.24], [-7.31, 4.23, 23.56], [-5.47, 1.48, 23.07], [-3.99, 4.07, 23.04], [-2.78, 1.63, 22.95], [-0.0, 3.22, 7.2], [-4.01, 5.53, 7.31], [-5.59, -1.4, 7.31], [-7.18, 5.53, 7.31], [-5.59, -0.0, 8.26], [-1.6, 4.15, 9.26], [-0.0, 1.38, 9.25], [-6.79, -0.69, 9.26], [-5.59, 6.45, 9.47], [-5.59, -0.0, 11.76], [-6.79, -2.53, 11.92], [-5.59, 5.07, 11.92], [-4.39, -2.53, 11.92], [-5.59, 6.45, 12.9], [-4.39, 5.76, 13.88], [-5.59, -1.84, 13.88], [-6.79, 5.76, 13.88], [-0.0, 3.23, 14.04], [-5.59, 6.45, 16.33], [-1.2, 3.92, 16.49], [-0.0, 1.84, 16.49], [-7.18, -0.92, 16.49], [-0.0, 3.23, 17.47], [-7.18, -2.31, 18.45], [-0.0, 4.61, 18.45], [-1.2, 2.53, 18.45], [-5.59, -0.0, 18.61], [-0.04, 3.23, 20.82], [-3.89, 5.75, 21.36], [-5.79, -1.4, 21.36], [-7.04, 5.37, 21.36], [-8.37, 4.83, 22.24], [-1.56, 4.03, 23.07], [-0.06, 1.45, 23.04], [-6.65, -0.6, 23.55], [-5.57, -3.21, 23.07], [-2.8, 8.06, 7.2], [-6.8, 0.69, 7.31], [-0.01, 8.28, 7.31], [-1.59, 5.53, 7.31], [-0.0, 9.68, 8.26], [-4.4, -0.7, 9.26], [-2.8, 6.22, 9.25], [-1.2, 8.99, 9.26], [-0.0, 6.45, 9.47], [-0.0, 9.68, 11.76], [-1.2, 7.15, 11.92], [-8.38, 0.23, 11.92], [-7.18, 2.31, 11.92], [-0.0, 6.45, 12.9], [-7.18, 0.92, 13.88], [-0.0, 7.84, 13.88], [-1.2, 5.76, 13.88], [-2.79, 8.07, 14.04], [-0.0, 6.45, 16.33], [-4.0, -0.92, 16.49], [-2.79, 6.68, 16.49], [-1.59, -0.92, 16.49], [-2.79, 8.07, 17.47], [-1.59, 7.37, 18.45], [-2.79, -0.23, 18.45], [-4.0, 7.37, 18.45], [-0.0, 9.68, 18.61], [-2.76, -1.56, 20.82], [-6.95, 0.63, 21.45], [-8.21, 3.35, 21.45], [-1.56, 5.74, 21.45], [-2.76, 4.87, 22.24], [-4.29, -0.64, 23.04], [-2.77, 6.08, 23.56], [-1.31, -0.63, 23.07], [-8.37, 1.63, 23.42], [-4.16, -0.78, 36.0], [-2.77, 1.64, 34.99], [-1.37, -0.78, 34.06], [-4.16, -0.78, 33.23], [-2.76, 1.64, 32.13], [-1.37, -0.78, 31.18], [-4.16, -0.77, 30.21], [-2.77, 1.63, 29.29], [-1.35, 8.81, 28.31], [-4.18, -0.86, 27.32], [-2.78, 1.62, 26.54], [-1.55, -0.79, 25.71], [-4.16, 4.06, 36.0], [-2.77, 6.48, 34.99], [-1.37, 4.06, 34.06], [-4.16, 4.06, 33.23], [-2.76, 6.48, 32.13], [-1.37, 4.06, 31.18], [-4.16, 4.04, 30.21], [-2.77, 6.45, 29.16], [-1.32, 4.12, 28.31], [-4.23, 4.09, 27.32], [-2.77, 6.35, 25.97], [-1.3, 3.89, 25.71], [-8.35, -3.2, 36.0], [-6.96, -0.78, 34.99], [-5.56, -3.2, 34.06], [-8.35, -3.2, 33.23], [-6.95, -0.78, 32.13], [-5.56, -3.2, 31.18], [-8.37, -3.2, 30.21], [-6.95, -0.77, 29.15], [-5.57, -3.21, 28.42], [-8.3, -3.18, 27.32], [-6.86, -0.73, 25.97], [-5.57, -3.21, 25.89], [-8.35, 1.64, 36.0], [-6.96, 4.06, 34.99], [-5.56, 1.64, 34.06], [-8.35, 1.64, 33.23], [-6.95, 4.06, 32.13], [-5.56, 1.64, 31.18], [-8.36, 1.64, 30.23], [-6.98, 4.06, 29.16], [-5.65, 1.65, 28.31], [-8.37, 1.63, 27.15], [-7.07, 4.11, 25.97], [-5.48, 1.77, 25.71]], "relaxed_positions_A": [[-5.59, 3.22, 7.2], [-1.21, 0.69, 7.31], [-2.8, 3.44, 7.31], [-4.39, 0.69, 7.31], [-2.8, 4.84, 8.26], [-7.19, 4.15, 9.26], [-5.59, 1.38, 9.25], [-4.0, 4.15, 9.26], [-2.8, 1.61, 9.47], [-2.79, 4.84, 11.76], [-4.0, 2.31, 11.92], [-2.79, 0.23, 11.92], [-1.59, 2.31, 11.92], [-2.79, 1.61, 12.9], [-1.59, 0.92, 13.88], [-2.79, 3.0, 13.88], [-4.0, 0.92, 13.88], [-5.59, 3.23, 14.04], [-2.79, 1.61, 16.33], [-6.79, 3.92, 16.49], [-5.59, 1.84, 16.49], [-4.39, 3.92, 16.49], [-5.59, 3.23, 17.47], [-4.39, 2.53, 18.45], [-5.59, 4.61, 18.45], [-6.79, 2.53, 18.45], [-2.79, 4.84, 18.61], [-5.57, 3.22, 20.89], [-1.11, 0.61, 21.0], [-2.75, 3.56, 21.0], [-4.46, 0.69, 20.98], [-5.6, 0.02, 22.08], [-7.25, 4.2, 23.27], [-5.53, 1.44, 22.98], [-4.0, 4.1, 22.96], [-2.79, 1.62, 22.98], [-0.0, 3.22, 7.2], [-4.01, 5.53, 7.31], [-5.59, -1.4, 7.31], [-7.18, 5.53, 7.31], [-5.59, -0.0, 8.26], [-1.6, 4.15, 9.26], [-0.0, 1.38, 9.25], [-6.79, -0.69, 9.26], [-5.59, 6.45, 9.47], [-5.59, 0.0, 11.76], [-6.79, -2.53, 11.92], [-5.59, 5.07, 11.92], [-4.39, -2.53, 11.92], [-5.59, 6.45, 12.9], [-4.39, 5.76, 13.88], [-5.59, -1.84, 13.88], [-6.79, 5.76, 13.88], [0.0, 3.23, 14.04], [-5.59, 6.45, 16.33], [-1.2, 3.92, 16.49], [0.0, 1.84, 16.49], [-7.18, -0.92, 16.49], [0.0, 3.23, 17.47], [-7.18, -2.31, 18.45], [0.0, 4.61, 18.45], [-1.2, 2.53, 18.45], [-5.59, 0.0, 18.61], [-0.0, 3.23, 20.9], [-3.92, 5.65, 21.15], [-5.68, -1.38, 21.1], [-7.1, 5.43, 21.17], [-8.37, 4.82, 22.13], [-1.57, 4.07, 23.0], [-0.04, 1.43, 22.97], [-6.73, -0.66, 23.17], [-5.57, -3.2, 22.98], [-2.8, 8.06, 7.2], [-6.8, 0.69, 7.31], [-0.01, 8.28, 7.31], [-1.59, 5.53, 7.31], [-0.0, 9.68, 8.26], [-4.4, -0.7, 9.26], [-2.8, 6.22, 9.25], [-1.2, 8.99, 9.26], [-0.0, 6.45, 9.47], [0.0, 9.68, 11.76], [-1.2, 7.15, 11.92], [-8.38, 0.23, 11.92], [-7.18, 2.31, 11.92], [0.0, 6.45, 12.9], [-7.18, 0.92, 13.88], [0.0, 7.84, 13.88], [-1.2, 5.76, 13.88], [-2.79, 8.07, 14.04], [0.0, 6.45, 16.33], [-4.0, -0.92, 16.49], [-2.79, 6.68, 16.49], [-1.59, -0.92, 16.49], [-2.79, 8.07, 17.47], [-1.59, 7.37, 18.45], [-2.79, -0.23, 18.45], [-4.0, 7.37, 18.45], [0.0, 9.68, 18.61], [-2.77, -1.59, 20.9], [-6.86, 0.68, 21.16], [-8.29, 3.39, 21.24], [-1.56, 5.64, 21.22], [-2.76, 4.86, 22.12], [-4.33, -0.67, 22.94], [-2.78, 6.15, 23.24], [-1.27, -0.66, 23.01], [-8.36, 1.6, 23.29], [-4.19, -0.79, 36.06], [-2.79, 1.63, 35.05], [-1.39, -0.79, 34.12], [-4.18, -0.79, 33.29], [-2.79, 1.63, 32.18], [-1.39, -0.79, 31.24], [-4.18, -0.78, 30.24], [-2.79, 1.63, 29.31], [-1.38, 8.84, 28.35], [-4.19, -0.82, 27.38], [-2.79, 1.63, 26.54], [-1.49, -0.78, 25.77], [-4.19, 4.05, 36.06], [-2.79, 6.47, 35.05], [-1.39, 4.05, 34.12], [-4.18, 4.05, 33.29], [-2.79, 6.47, 32.18], [-1.39, 4.05, 31.24], [-4.17, 4.05, 30.24], [-2.77, 6.45, 29.18], [-1.35, 4.08, 28.36], [-4.21, 4.07, 27.37], [-2.78, 6.4, 26.2], [-1.34, 3.95, 25.77], [-8.38, -3.21, 36.06], [-6.98, -0.79, 35.05], [-5.58, -3.21, 34.12], [-8.38, -3.21, 33.29], [-6.98, -0.79, 32.18], [-5.58, -3.21, 31.24], [-8.38, -3.21, 30.23], [-6.96, -0.78, 29.18], [-5.57, -3.22, 28.43], [-8.34, -3.2, 27.37], [-6.93, -0.77, 26.24], [-5.57, -3.21, 25.91], [-8.38, 1.63, 36.06], [-6.98, 4.05, 35.05], [-5.58, 1.63, 34.12], [-8.38, 1.63, 33.29], [-6.98, 4.05, 32.18], [-5.58, 1.63, 31.24], [-8.37, 1.64, 30.24], [-7.0, 4.06, 29.17], [-5.63, 1.65, 28.36], [-8.38, 1.63, 27.27], [-7.03, 4.08, 26.18], [-5.54, 1.69, 25.78]], "largest_force_eV_per_A": 0.058}, "run_times": ["structure search with the learned potential PET-MAD and D3 (156 atoms): 579 s on 16 vCPUs (AMD EPYC).", "r²SCAN+rVV10 potentials and edges of a bulk crystal in our DFT code (9 atoms): 5 s on 16 vCPUs (AMD EPYC).", "HSE06 band edges of a bulk crystal in our DFT code (9 atoms): 10 s on 16 vCPUs (AMD EPYC).", "r²SCAN+rVV10 relaxation of a slab in our DFT code, 5 runs (48 to 156 atoms): 149 to 3,628 s each on 16 vCPUs (Intel Xeon).", "r²SCAN+rVV10 single point of a slab in our DFT code, 4 runs (48 to 156 atoms): 193 to 4,596 s each on 16 vCPUs (Intel Xeon).", "r²SCAN+rVV10 relaxation of a slab in our DFT code (108 atoms): 95 s on 16 vCPUs (Intel Xeon).", "r²SCAN+rVV10 single point of a slab in our DFT code (108 atoms): 81 s on 16 vCPUs (AMD EPYC)."]}